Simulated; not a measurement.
{"material": "Pnnm Pd₂B(010) on I-42d CuInS₂(110)", "family": "metals on semiconductors and insulators", "design": {"substrate": "CuInS2", "film": "Pd2B", "fit": 1}, "method": "One abrupt interface between two stoichiometric slabs in vacuum, at 0 K, with the film strained to the substrate. Indices are on the axes of each space group's standard setting. Each crystal was relaxed beforehand in r²SCAN+rVV10 in VASP. The learned potential PET-MAD ranked its faces and endings, and with D3 chose the arrangement, and but for magnetic metals and some other magnets set the film's thinning and inner displacements and each slab's far face, which DFT holds as they are. r²SCAN+rVV10 in our DFT code (PAW, 480 eV, dipole correction) relaxed up to 6 Å on each side of the interface, and the same atoms of each slab alone, for up to three pairs of endings. The values are those of the pair with the highest work of separation less the cost of its two cuts, which is the potential's less what the bare slabs gain in DFT. Band edges are those of the unstrained bulk crystals in HSE06, plus any spin–orbit shift from r²SCAN in VASP, lined up by the atoms' potentials in each slab's middle, and followed to the interface along any field there.", "check_against_measurements": {"summary": "The barriers were compared with published measurements on 249 pairs, whatever face was measured and with a pair's two barriers related by its measured gap, and were 0.45 eV off for electrons and 0.53 for holes (root mean square), with the largest misses on wide gaps. Their differences between two substrates under one metal beat predicting none, though for electrons only narrowly without the gaps of over 5 eV, but those between two metals on one substrate didn't: they were 0.44 eV off against 0.38, though 70% of those measured at 0.2 eV or more had the right sign. The works were compared with those of 62 pairs, mostly from liquid drops on ceramics or glass and then raised by 28% (the median by which the solid metals' calculated surface energies exceed their liquids' measured surface tensions), and were 0.76 J/m² too high on average, most of all on nitrides, SiC and diamond, and their differences were worse than predicting none (1.04 against 0.54 J/m²). The dipole is unchecked. Where two metals' barriers were calculated to differ by 0.65 eV or more, the measured difference was typically a third of that, so a ranking of metals is the calculation's, and may not hold in real contacts. The 25 electron barriers that were calculated at 0.6 eV or less, with 1.5 eV or more for holes, were 0.5 eV too low on average. About a fifth of the library was added after this comparison: most of its magnets, ordered alloys and semimetals, every crystal of over 24 atoms, and those with Pr, Nd or a noble gas. Eleven electron barriers with those metals, seven of them Cr's, were then 0.77 eV off, or 0.43 without Cr on BN, which was 2.2 eV too low. Three more were stopped unfinished.", "properties": {"electron barrier": {"bar": "missed, with an error in a change of substrate of 0.63 eV, against a bar of 0.40 and 1.31 for predicting no change", "least_change_taken_as_resolved": "0.65 eV"}, "hole barrier": {"bar": "missed, with an error in a change of substrate of 0.80 eV, against a bar of 0.40 and 1.71 for predicting no change", "least_change_taken_as_resolved": "0.8 eV"}}, "failed": {"a barrier's change between two metals on one substrate": "an error of 0.44 eV, against a bar of 0.40 and 0.38 for predicting no change", "work of separation": "an error in a change of 1.04 J/m², against a bar of 0.45 and 0.54 for predicting no change"}}, "known_limit": "Against measurements of liquid metals on crystals with a gap, this method's works of separation did worse than predicting no change. They are those of ideal, clean faces, and can be many times the measured ones, above all on diamond, SiC and nitrides. Our DFT code often warns that a k-mesh, which is shifted off Γ, lacks the crystal's symmetry. For 107 bulk crystals with that warning, the HSE06 gaps were within 0.1 eV of VASP's. Its effect on the slabs is untested.", "warnings": ["Nothing tests how far the two crystals would react in time, or whether this interface could be grown. Other faces, endings or oxygen contents can give very different values."], "caution": "Some of these results are doubtful; see the notes after them.", "substrate": {"formula": "CuInS2", "space_group": "I-42d", "lattice_lengths_A": [5.497, 5.497, 11.102], "face": "(110)", "cells_in_the_ending": 1, "outer_planes_before_relaxing": "CuInS₂, CuInS₂ at 2.1 Å", "on_the_relaxed_bare_face": "each element's outermost atom lies at a depth of 0.0 Å for S, 0.7 Å for In and 0.8 Å for Cu", "hse06_gap_eV": 1.19, "r2scan_rvv10_gap_without_spin_orbit_coupling_eV": 0.36, "spin_orbit_coupling_included": true, "bare_ionisation_energy_eV": 5.82, "bare_electron_affinity_eV": 4.64}, "film": {"formula": "Pd2B", "space_group": "Pnnm", "lattice_lengths_A": [4.702, 5.133, 3.137], "face": "(010)", "cells_in_the_ending": 1, "outer_planes_before_relaxing": "Pd, B at 0.8 Å, Pd at 1.6 Å, Pd at 2.6 Å", "on_the_relaxed_bare_face": "each element's outermost atom lies at a depth of 0.0 Å for Pd and 0.6 Å for B", "note": "The lattice lengths are the unstrained crystal's, and the bare levels the strained film's.", "bare_work_function_eV": 4.54}, "fit": "6 cells of Pd₂B(010) on 2 of CuInS₂(110), with [102] along [1-10], in 86.3 Å² and 186 atoms; the film is strained by +1.6% and −4.0% in the plane and +2.5% along its normal", "values": {"electron_barrier_eV": 0.5, "hole_barrier_eV": 0.69, "work_of_separation_J_per_m2": 1.39, "shortest_distance_across_A": 2.04, "interface_dipole_eV": -0.59}, "standard_errors": {}, "definitions": {"electron_barrier_eV": "The substrate's conduction edge less the Fermi level.", "hole_barrier_eV": "The Fermi level less the substrate's valence edge.", "work_of_separation_J_per_m2": "The energy to part the interface into two relaxed slabs, with the film still strained.", "shortest_distance_across_A": "The shortest distance between an atom of the substrate and one of the film.", "interface_dipole_eV": "How far joining raises the film's levels against the substrate's, from where a common vacuum level puts them."}, "search": ["the learned potential PET-MAD, with D3's dispersion, relaxed 32 placings, and has a work of separation of 1.43 J/m² for this one", "CuInS₂ ends, before relaxing and in one cell of its face, in CuInS₂, CuInS₂ at 2.1 Å", "Pd₂B ends, before relaxing and in one cell of its face, in Pd, B at 0.8 Å, Pd at 1.6 Å, Pd at 2.6 Å"], "other_endings": [], "bonding": "shortest distance across 2.04 Å (B–Cu, the film's atom first); contacts within 1.17 times their covalent radii and 0.7 Å of both atoms' shortest: B–Cu 1.2 per nm² at 2.04 Å, Pd–S 4.6 per nm² at 2.37–2.41 Å, Pd–In 4.6 per nm² at 2.57–3.10 Å, Pd–Cu 2.3 per nm² at 2.73–2.76 Å", "structure": {"cell_A": [[4.459, 6.368, 0.0], [-9.094, 6.368, 0.0], [0.0, 0.0, 50.4]], "symbols": "S Cu In S S Cu In S S Cu In S S Cu In S S Cu In S S Cu In S S Cu In S S Cu In S S Cu In S S Cu In S S Cu In S S Cu In S S Cu In S S Cu In S S Cu In S S Cu In S S Cu In S S Cu In S S Cu In S S Cu In S S Cu In S S Cu In S S Cu In S S Cu In S Pd B Pd Pd B Pd Pd B Pd Pd B Pd Pd B Pd Pd B Pd Pd B Pd Pd B Pd Pd B Pd Pd B Pd Pd B Pd Pd B Pd Pd B Pd Pd B Pd Pd B Pd Pd B Pd Pd B Pd Pd B Pd Pd B Pd Pd B Pd Pd B Pd Pd B Pd Pd B Pd Pd B Pd Pd B Pd Pd B Pd Pd B Pd Pd B Pd Pd B Pd Pd B Pd", "substrate_atoms": 96, "positions_from_the_learned_potential_A": [[-3.39, 7.21, 7.58], [-0.85, 2.98, 8.25], [1.35, 6.0, 8.18], [1.05, 3.77, 7.45], [-4.75, 10.28, 9.52], [2.06, 3.31, 9.43], [-2.25, 6.4, 9.6], [-6.77, 7.34, 9.74], [1.14, 4.06, 11.43], [-5.69, 6.37, 11.54], [-1.18, 3.18, 11.54], [-3.5, 7.07, 11.66], [-6.91, 7.07, 13.37], [0.0, 0.0, 13.49], [2.23, 3.18, 13.49], [-4.55, 10.44, 13.6], [-3.39, 7.26, 15.32], [-1.16, 3.18, 15.43], [-5.71, 6.37, 15.43], [1.03, 3.89, 15.54], [-4.68, 10.26, 17.26], [-6.86, 9.55, 17.37], [0.0, 0.0, 17.37], [-6.78, 7.26, 17.48], [1.16, 4.07, 19.2], [-5.71, 6.37, 19.32], [-1.16, 3.18, 19.32], [-3.52, 7.07, 19.43], [-6.91, 7.07, 21.15], [0.0, 0.0, 21.26], [-6.86, 9.55, 21.26], [-4.55, 10.44, 21.37], [-3.39, 7.26, 23.09], [-1.16, 3.18, 23.2], [-5.71, 6.37, 23.2], [1.03, 3.89, 23.32], [-4.69, 10.28, 25.0], [2.22, 3.21, 25.2], [4.42, 6.38, 25.2], [-6.8, 7.28, 25.23], [1.18, 3.99, 27.07], [-5.78, 6.39, 27.08], [-1.14, 3.18, 26.94], [-3.59, 7.11, 27.17], [-6.73, 7.04, 29.02], [-3.31, 11.77, 30.19], [1.56, 3.04, 29.42], [-4.86, 10.74, 28.8], [-1.08, 0.84, 7.58], [-3.17, 9.35, 8.25], [-5.43, 6.0, 8.18], [-1.27, 10.14, 7.45], [-2.43, 3.92, 9.52], [-4.72, 3.31, 9.43], [-9.03, 6.4, 9.6], [0.01, 7.34, 9.74], [-5.64, 4.06, 11.43], [1.09, 6.37, 11.54], [-3.5, 9.55, 11.54], [3.27, 7.07, 11.66], [-0.13, 7.07, 13.37], [-2.32, 6.37, 13.49], [-4.55, 3.18, 13.49], [-2.23, 4.07, 13.6], [-1.07, 0.89, 15.32], [-3.48, 9.55, 15.43], [1.07, 6.37, 15.43], [-1.29, 10.26, 15.54], [-2.36, 3.89, 17.26], [-0.09, 9.55, 17.37], [-2.32, 6.37, 17.37], [-0.0, 7.26, 17.48], [-5.62, 4.07, 19.2], [1.07, 6.37, 19.32], [-3.48, 9.55, 19.32], [3.26, 7.07, 19.43], [-0.13, 7.07, 21.15], [-2.32, 6.37, 21.26], [-0.09, 9.55, 21.26], [-2.23, 4.07, 21.37], [-1.07, 0.89, 23.09], [-3.48, 9.55, 23.2], [1.07, 6.37, 23.2], [-1.29, 10.26, 23.32], [-2.41, 3.93, 24.96], [-0.1, 9.52, 25.15], [-2.31, 6.41, 25.16], [0.02, 7.24, 25.27], [-5.66, 4.1, 26.9], [1.17, 6.27, 27.04], [-3.52, 9.6, 27.12], [3.28, 7.12, 27.23], [0.04, 7.18, 28.8], [-1.98, 6.34, 28.5], [-4.58, 3.29, 28.99], [-2.21, 4.16, 28.97], [1.27, 3.71, 42.95], [-4.43, 11.66, 42.28], [-5.54, 10.06, 41.46], [1.28, 5.28, 40.44], [2.43, 3.7, 39.64], [3.51, 5.3, 38.8], [1.27, 3.71, 37.85], [-4.43, 11.66, 37.02], [-5.54, 10.06, 36.19], [1.28, 5.28, 35.24], [2.37, 3.69, 34.39], [3.49, 5.29, 33.63], [1.33, 3.68, 32.51], [-4.49, 11.64, 31.87], [-5.38, 9.95, 30.97], [-3.28, 6.9, 42.95], [0.11, 8.48, 42.28], [-1.0, 6.88, 41.46], [-3.27, 8.47, 40.44], [-2.12, 6.88, 39.64], [-1.03, 8.48, 38.8], [-3.27, 6.89, 37.85], [0.11, 8.47, 37.02], [-0.99, 6.87, 36.21], [-3.27, 8.46, 35.24], [-2.13, 6.86, 34.43], [-1.01, 8.46, 33.67], [-3.19, 6.85, 32.58], [0.03, 8.48, 31.85], [-0.88, 6.85, 30.98], [-7.79, 6.9, 42.95], [-4.4, 8.48, 42.28], [-5.52, 6.88, 41.46], [1.31, 2.1, 40.44], [-6.64, 6.88, 39.64], [-5.55, 8.48, 38.8], [-7.79, 6.89, 37.85], [-4.4, 8.47, 37.02], [-5.5, 6.87, 36.2], [1.31, 2.09, 35.23], [-6.66, 6.89, 34.41], [-5.56, 8.48, 33.57], [-7.75, 6.87, 32.58], [-4.32, 8.42, 31.83], [-5.36, 6.86, 30.96], [-3.25, 3.71, 42.95], [0.14, 5.29, 42.28], [-0.97, 3.69, 41.46], [-3.24, 5.28, 40.44], [-2.09, 3.7, 39.64], [-1.0, 5.3, 38.8], [-3.24, 3.71, 37.85], [0.14, 5.29, 37.02], [-0.95, 3.69, 36.19], [-3.19, 5.26, 35.25], [-2.09, 3.69, 34.37], [-0.98, 5.28, 33.56], [-3.13, 3.67, 32.51], [0.17, 5.29, 31.78], [-0.73, 3.66, 30.81], [-3.31, 10.08, 42.95], [-4.37, 5.29, 42.28], [-1.03, 10.06, 41.46], [-3.3, 11.65, 40.44], [-2.15, 10.07, 39.64], [-5.52, 5.3, 38.8], [-3.3, 10.07, 37.85], [-4.37, 5.29, 37.02], [-1.02, 10.06, 36.24], [-3.29, 11.66, 35.24], [-2.12, 10.08, 34.45], [-5.47, 5.33, 33.66], [-3.35, 10.07, 32.73], [-4.34, 5.29, 31.83], [-1.11, 10.14, 31.29], [1.24, 6.9, 42.95], [0.17, 2.11, 42.28], [3.52, 6.88, 41.46], [1.25, 8.47, 40.44], [2.4, 6.88, 39.64], [-0.97, 2.11, 38.8], [1.24, 6.89, 37.85], [0.17, 2.11, 37.02], [3.52, 6.87, 36.22], [1.28, 8.48, 35.26], [2.38, 6.89, 34.42], [-0.94, 2.1, 33.59], [1.25, 6.91, 32.63], [0.13, 2.05, 31.78], [3.53, 6.85, 31.04]], "relaxed_positions_A": [[-3.39, 7.21, 7.58], [-0.85, 2.98, 8.25], [1.35, 6.0, 8.18], [1.05, 3.77, 7.45], [-4.75, 10.28, 9.52], [2.06, 3.31, 9.43], [-2.25, 6.4, 9.6], [-6.77, 7.34, 9.74], [1.14, 4.06, 11.43], [-5.69, 6.37, 11.54], [-1.18, 3.18, 11.54], [-3.5, 7.07, 11.66], [-6.91, 7.07, 13.37], [0.0, 0.0, 13.49], [2.23, 3.18, 13.49], [-4.55, 10.44, 13.6], [-3.39, 7.26, 15.32], [-1.16, 3.18, 15.43], [-5.71, 6.37, 15.43], [1.03, 3.89, 15.54], [-4.68, 10.26, 17.26], [-6.86, 9.55, 17.37], [0.0, 0.0, 17.37], [-6.78, 7.26, 17.48], [1.16, 4.07, 19.2], [-5.71, 6.37, 19.32], [-1.16, 3.18, 19.32], [-3.52, 7.07, 19.43], [-6.91, 7.07, 21.15], [0.0, 0.0, 21.26], [-6.86, 9.55, 21.26], [-4.55, 10.44, 21.37], [-3.39, 7.26, 23.09], [-1.16, 3.18, 23.2], [-5.71, 6.37, 23.2], [1.03, 3.89, 23.32], [-4.68, 10.27, 25.01], [2.23, 3.22, 25.19], [4.42, 6.38, 25.19], [-6.81, 7.29, 25.23], [1.19, 4.01, 27.08], [-5.77, 6.4, 27.06], [-1.12, 3.18, 26.93], [-3.57, 7.12, 27.18], [-6.67, 7.09, 29.0], [-3.41, 11.93, 30.11], [1.55, 3.08, 29.46], [-4.88, 10.81, 28.76], [-1.08, 0.84, 7.58], [-3.17, 9.35, 8.25], [-5.43, 6.0, 8.18], [-1.27, 10.14, 7.45], [-2.43, 3.92, 9.52], [-4.72, 3.31, 9.43], [-9.03, 6.4, 9.6], [0.01, 7.34, 9.74], [-5.64, 4.06, 11.43], [1.09, 6.37, 11.54], [-3.5, 9.55, 11.54], [3.27, 7.07, 11.66], [-0.13, 7.07, 13.37], [-2.32, 6.37, 13.49], [-4.55, 3.18, 13.49], [-2.23, 4.07, 13.6], [-1.07, 0.89, 15.32], [-3.48, 9.55, 15.43], [1.07, 6.37, 15.43], [-1.29, 10.26, 15.54], [-2.36, 3.89, 17.26], [-0.09, 9.55, 17.37], [-2.32, 6.37, 17.37], [-0.0, 7.26, 17.48], [-5.62, 4.07, 19.2], [1.07, 6.37, 19.32], [-3.48, 9.55, 19.32], [3.26, 7.07, 19.43], [-0.13, 7.07, 21.15], [-2.32, 6.37, 21.26], [-0.09, 9.55, 21.26], [-2.23, 4.07, 21.37], [-1.07, 0.89, 23.09], [-3.48, 9.55, 23.2], [1.07, 6.37, 23.2], [-1.29, 10.26, 23.32], [-2.4, 3.94, 24.97], [-0.11, 9.55, 25.15], [-2.31, 6.41, 25.15], [0.02, 7.26, 25.27], [-5.65, 4.13, 26.92], [1.15, 6.29, 27.04], [-3.51, 9.61, 27.12], [3.27, 7.13, 27.23], [0.01, 7.19, 28.81], [-1.99, 6.32, 28.53], [-4.57, 3.31, 29.03], [-2.19, 4.14, 28.98], [1.29, 3.69, 42.97], [-4.41, 11.64, 42.29], [-5.52, 10.04, 41.48], [1.3, 5.26, 40.46], [2.45, 3.68, 39.66], [3.53, 5.28, 38.82], [1.29, 3.69, 37.87], [-4.41, 11.64, 37.04], [-5.51, 10.03, 36.19], [1.3, 5.24, 35.24], [2.44, 3.65, 34.39], [3.48, 5.27, 33.58], [1.36, 3.64, 32.51], [-4.45, 11.61, 31.84], [-5.29, 9.92, 30.91], [-3.26, 6.88, 42.97], [0.14, 8.46, 42.29], [-0.98, 6.86, 41.48], [-3.25, 8.45, 40.46], [-2.1, 6.86, 39.66], [-1.01, 8.46, 38.82], [-3.25, 6.87, 37.87], [0.14, 8.46, 37.04], [-0.95, 6.85, 36.21], [-3.25, 8.42, 35.26], [-2.11, 6.82, 34.45], [-1.01, 8.43, 33.66], [-3.2, 6.82, 32.61], [0.04, 8.46, 31.86], [-0.85, 6.79, 31.0], [-7.77, 6.88, 42.97], [-4.38, 8.46, 42.29], [-5.49, 6.86, 41.48], [1.33, 2.08, 40.46], [-6.62, 6.86, 39.66], [-5.53, 8.46, 38.82], [-7.77, 6.87, 37.87], [-4.38, 8.46, 37.04], [-5.48, 6.85, 36.21], [1.33, 2.07, 35.23], [-6.64, 6.86, 34.43], [-5.57, 8.43, 33.51], [-7.76, 6.84, 32.6], [-4.25, 8.38, 31.8], [-5.37, 6.82, 30.98], [-3.23, 3.69, 42.97], [0.17, 5.27, 42.29], [-0.95, 3.67, 41.48], [-3.22, 5.26, 40.46], [-2.07, 3.68, 39.66], [-0.98, 5.28, 38.82], [-3.22, 3.69, 37.87], [0.16, 5.27, 37.04], [-0.92, 3.67, 36.2], [-3.18, 5.22, 35.26], [-2.07, 3.65, 34.38], [-0.98, 5.25, 33.54], [-3.15, 3.65, 32.53], [0.24, 5.25, 31.83], [-0.75, 3.67, 30.86], [-3.28, 10.06, 42.97], [-4.35, 5.27, 42.29], [-1.01, 10.04, 41.48], [-3.28, 11.63, 40.46], [-2.13, 10.05, 39.66], [-5.5, 5.28, 38.82], [-3.28, 10.06, 37.87], [-4.35, 5.27, 37.04], [-1.0, 10.04, 36.24], [-3.29, 11.63, 35.25], [-2.12, 10.04, 34.48], [-5.46, 5.3, 33.68], [-3.38, 10.03, 32.79], [-4.34, 5.26, 31.84], [-1.15, 10.11, 31.34], [1.26, 6.88, 42.97], [0.19, 2.09, 42.29], [3.54, 6.86, 41.48], [1.27, 8.45, 40.46], [2.42, 6.86, 39.66], [-0.95, 2.1, 38.82], [1.26, 6.87, 37.87], [0.19, 2.09, 37.04], [3.55, 6.86, 36.23], [1.3, 8.46, 35.26], [2.41, 6.86, 34.46], [-0.93, 2.08, 33.58], [1.23, 6.89, 32.7], [0.17, 2.04, 31.78], [3.49, 6.85, 31.11]], "largest_force_eV_per_A": 0.022}, "notes_on_the_results": {"warnings": ["The joined cell has rearranged, moving an atom of Cu in CuInS₂ by 1.8 Å, and another search could end elsewhere."]}, "run_times": ["structure search with the learned potential PET-MAD and D3 (186 atoms): 349 s on 16 vCPUs (AMD EPYC).", "r²SCAN+rVV10 potentials and edges of a bulk crystal in our DFT code (8 atoms): 5 s on 16 vCPUs (AMD EPYC).", "HSE06 band edges of a bulk crystal in our DFT code (8 atoms): 9 s on 16 vCPUs (AMD EPYC).", "r²SCAN+rVV10 relaxation of a slab in our DFT code, 3 runs (90 to 186 atoms): 71 to 486 s each on 16 vCPUs (AMD EPYC, Intel Xeon).", "r²SCAN+rVV10 single point of a slab in our DFT code (186 atoms): 397 s on 60 vCPUs (AMD EPYC).", "r²SCAN+rVV10 single point of a slab in our DFT code, 2 runs (90 to 96 atoms): 117 to 121 s each on 16 vCPUs (AMD EPYC, Intel Xeon)."]}